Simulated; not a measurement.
{"material": "Im-3m Mo(100) on Ia-3 In₂O₃(100)", "family": "metals on semiconductors and insulators", "design": {"substrate": "In2O3", "film": "Mo", "fit": 1}, "method": "One abrupt interface between two stoichiometric slabs in vacuum, at 0 K, with the film strained to the substrate. Indices are on the axes of each space group's standard setting. Each crystal was relaxed beforehand in r²SCAN+rVV10 in VASP. The learned potential PET-MAD ranked its faces and endings, and with D3 chose the arrangement, and but for magnetic metals and some other magnets set the film's thinning and inner displacements and each slab's far face, which DFT holds as they are. r²SCAN+rVV10 in our DFT code (PAW, 480 eV, dipole correction) relaxed up to 6 Å on each side of the interface, and the same atoms of each slab alone, for up to three pairs of endings. The values are those of the pair with the highest work of separation less the cost of its two cuts, which is the potential's less what the bare slabs gain in DFT. That pair's bare substrate is then looked up in a table, made once beforehand, of the slabs that this library's calculations relaxed for the same cut of that face. The lowest in the same cell and on the same k-mesh is taken, unless one on another mesh, or in a smaller cell that tiles this one, is clearly lower. Any with more paired anions is passed over. The table's slab is run as it stands, in this cell and on this k-mesh, and here it's 0.37 J/m² lower than the search's own. So the work of separation, the substrate's bare levels and the dipole are that slab's. The bare film is the search's own, and may not be its lowest. The field that carries the joined cell's band edges to the interface is still fitted with the search's own slab. Band edges are those of the unstrained bulk crystals in HSE06, plus any spin–orbit shift, lined up by the atoms' potentials in each slab's middle, and followed to the interface along any field there. The spin–orbit shifts of In₂O₃ are from r²SCAN in VASP.", "check_against_measurements": {"summary": "The barriers were compared with published measurements on 249 pairs, whatever face was measured and with a pair's two barriers related by its measured gap, and were 0.45 eV off for electrons and 0.53 for holes (root mean square), with the largest misses on wide gaps. Their differences between two substrates under one metal beat predicting none, though for electrons only narrowly without the gaps of over 5 eV, but those between two metals on one substrate didn't: they were 0.44 eV off against 0.38, though 70% of those measured at 0.2 eV or more had the right sign. The works were compared with those of 62 pairs, mostly from liquid drops on ceramics or glass and then raised by 28% (the median by which the solid metals' calculated surface energies exceed their liquids' measured surface tensions), and were 0.76 J/m² too high on average, most of all on nitrides, SiC and diamond, and their differences were worse than predicting none (1.04 against 0.54 J/m²). The dipole is unchecked. Where two metals' barriers were calculated to differ by 0.65 eV or more, the measured difference was typically a third of that, so a ranking of metals is the calculation's, and may not hold in real contacts. The 25 electron barriers that were calculated at 0.6 eV or less, with 1.5 eV or more for holes, were 0.5 eV too low on average. About a fifth of the library was added after this comparison: most of its magnets, ordered alloys and semimetals, every crystal of over 24 atoms, and those with Pr, Nd or a noble gas. Eleven electron barriers with those metals, seven of them Cr's, were then 0.77 eV off, or 0.43 without Cr on BN, which was 2.2 eV too low. Three more were stopped unfinished.", "properties": {"electron barrier": {"bar": "missed, with an error in a change of substrate of 0.63 eV, against a bar of 0.40 and 1.31 for predicting no change", "least_change_taken_as_resolved": "0.65 eV"}, "hole barrier": {"bar": "missed, with an error in a change of substrate of 0.80 eV, against a bar of 0.40 and 1.71 for predicting no change", "least_change_taken_as_resolved": "0.8 eV"}}, "failed": {"a barrier's change between two metals on one substrate": "an error of 0.44 eV, against a bar of 0.40 and 0.38 for predicting no change", "work of separation": "an error in a change of 1.04 J/m², against a bar of 0.45 and 0.54 for predicting no change"}}, "known_limit": "Against measurements of liquid metals on crystals with a gap, this method's works of separation did worse than predicting no change. They are those of ideal, clean faces, and can be many times the measured ones, above all on diamond, SiC and nitrides.", "warnings": ["Only those faces of In₂O₃ that have small cells were tried, so it may have one of lower energy.", "Nothing tests how far the two crystals would react in time, or whether this interface could be grown. Other faces, endings or oxygen contents can give very different values."], "caution": "Some of these results are doubtful; see the notes after them.", "substrate": {"formula": "In2O3", "space_group": "Ia-3", "lattice_lengths_A": [10.15, 10.15, 10.15], "face": "(100)", "cells_in_the_ending": 1, "outer_planes_before_relaxing": "O, In₂ at 1.2 Å, In₂ at 1.5 Å, O₇ at 2.4 Å (the cut goes through a plane of O₈, and leaves it partly filled, with O)", "on_the_relaxed_bare_face": "each element's outermost atom lies at a depth of 0.0 Å for O and 1.2 Å for In", "hse06_gap_eV": 2.6, "r2scan_rvv10_gap_without_spin_orbit_coupling_eV": 1.61, "spin_orbit_coupling_included": true, "bare_ionisation_energy_eV": 8.23, "bare_electron_affinity_eV": 5.63}, "film": {"formula": "Mo", "space_group": "Im-3m", "lattice_lengths_A": [3.149, 3.149, 3.149], "face": "(100)", "cells_in_the_ending": 1, "outer_planes_before_relaxing": "Mo, Mo at 1.6 Å", "note": "The lattice lengths are the unstrained crystal's, and the bare levels the strained film's.", "bare_work_function_eV": 3.86}, "fit": "10 cells of Mo(100) on 1 of In₂O₃(100), with [013] along [001], in 103.0 Å² and 240 atoms; the film is strained by +1.9% and +1.9% in the plane and −1.2% along its normal", "values": {"electron_barrier_eV": -0.52, "hole_barrier_eV": 3.12, "work_of_separation_J_per_m2": 2.86, "shortest_distance_across_A": 1.94, "interface_dipole_eV": -1.25}, "standard_errors": {"electron_barrier_eV": 0.52, "hole_barrier_eV": 0.52, "interface_dipole_eV": 0.52}, "definitions": {"electron_barrier_eV": "The substrate's conduction edge less the Fermi level.", "hole_barrier_eV": "The Fermi level less the substrate's valence edge.", "work_of_separation_J_per_m2": "The energy to part the interface into two relaxed slabs, with the film still strained.", "shortest_distance_across_A": "The shortest distance between an atom of the substrate and one of the film.", "interface_dipole_eV": "How far joining raises the film's levels against the substrate's, from where a common vacuum level puts them.", "standard_errors": "Rough allowances for tied endings, a field in a slab, charge in r²SCAN's bands or a semimetal's gap on the k-mesh. They aren't statistical, and leave out the method's own error."}, "search": ["the learned potential PET-MAD, with D3's dispersion, relaxed 32 placings of 2 pairs of endings, and has a work of separation of 3.17 J/m² for this one, against its own bare slabs", "In₂O₃ ends, before relaxing and in one cell of its face, in O, In₂ at 1.2 Å, In₂ at 1.5 Å, O₇ at 2.4 Å (the cut goes through a plane of O₈, and leaves it partly filled, with O)"], "other_endings": ["with In₂O₃ ending in O₂, In₂ at 1.2 Å, In₂ at 1.5 Å, O₆ at 2.3 Å (the cut goes through a plane of O₈, and leaves it partly filled, with O₂), the search's own cells rank 0.95 J/m² behind in the same DFT, and that pair was taken no further"], "bonding": "shortest distance across 1.94 Å (Mo–O, the film's atom first); contacts within 1.17 times their covalent radii and 0.7 Å of both atoms' shortest: Mo–O 11.6 per nm² at 1.94–2.57 Å, Mo–In 10.7 per nm² at 2.58–3.03 Å", "structure": {"cell_A": [[10.15, 0.0, 0.0], [0.0, 10.15, 0.0], [0.0, 0.0, 46.08]], "symbols": "O In In In In O O O O O O O O O O O In In In In In In In In O O O O O O O O O O O O In In In In In In In In O O O O O O O O O O O O In In In In In In In In O O O O O O O O O O O O In In In In In In In In O O O O O O O O O O O O In In In In In In In In O O O O O O O O O O O O In In In In In In In In O O O O O O O O O O O O In In In In In In In In O O O O O O O O O O O In In In In O Mo Mo Mo Mo Mo Mo Mo Mo Mo Mo Mo Mo Mo Mo Mo Mo Mo Mo Mo Mo Mo Mo Mo Mo Mo Mo Mo Mo Mo Mo Mo Mo Mo Mo Mo Mo Mo Mo Mo Mo Mo Mo Mo Mo Mo Mo Mo Mo Mo Mo Mo Mo Mo Mo Mo Mo Mo Mo Mo Mo Mo Mo Mo Mo Mo Mo Mo Mo Mo Mo Mo Mo Mo Mo Mo Mo Mo Mo Mo Mo", "substrate_atoms": 160, "positions_from_the_learned_potential_A": [[9.06, 6.18, 6.54], [4.91, 7.55, 8.07], [9.81, 7.58, 7.75], [2.46, 0.05, 8.28], [8.01, 5.12, 7.96], [1.59, 8.31, 8.2], [9.25, 3.57, 8.76], [6.76, 7.0, 8.3], [3.76, 1.6, 8.65], [3.71, 6.11, 8.85], [8.89, 9.05, 8.84], [6.85, 0.97, 8.84], [6.5, 4.15, 9.03], [1.1, 1.17, 9.29], [9.12, 6.37, 9.42], [4.01, 9.01, 9.15], [7.69, 7.78, 10.15], [7.72, 2.53, 9.87], [2.57, 2.4, 10.21], [2.56, 7.49, 10.1], [5.23, 0.53, 9.98], [10.04, 4.73, 10.29], [10.08, 9.92, 10.27], [5.19, 5.23, 10.18], [9.01, 1.28, 11.16], [3.97, 3.8, 11.09], [6.16, 8.99, 11.06], [1.17, 6.22, 11.11], [3.58, 1.02, 11.46], [1.59, 8.98, 11.35], [6.66, 6.25, 11.4], [8.54, 3.94, 11.53], [3.91, 6.59, 11.55], [6.3, 1.67, 11.53], [8.94, 8.68, 11.68], [1.24, 3.5, 11.46], [2.58, 5.07, 12.34], [7.54, 0.09, 12.33], [9.78, 2.54, 12.68], [0.34, 7.61, 12.67], [5.43, 7.64, 12.63], [4.77, 2.49, 12.68], [7.59, 5.09, 13.0], [2.55, 10.12, 12.99], [6.28, 3.51, 13.76], [3.87, 8.58, 13.76], [1.2, 1.57, 13.76], [8.95, 6.64, 13.76], [6.64, 9.04, 13.85], [8.58, 1.11, 13.85], [3.51, 3.96, 13.85], [1.57, 6.19, 13.85], [1.11, 8.95, 14.22], [6.19, 6.28, 14.22], [3.96, 1.2, 14.22], [9.04, 3.87, 14.22], [2.54, 2.54, 15.19], [2.54, 7.61, 15.19], [7.61, 7.61, 15.19], [7.61, 2.54, 15.19], [0.0, 5.42, 15.19], [5.08, 9.81, 15.19], [5.08, 4.73, 15.19], [0.0, 0.34, 15.19], [3.96, 6.28, 16.16], [9.04, 8.95, 16.16], [1.11, 3.87, 16.16], [6.19, 1.2, 16.16], [8.58, 6.19, 16.53], [6.64, 3.96, 16.53], [1.57, 1.11, 16.53], [3.51, 9.04, 16.53], [8.95, 1.57, 16.62], [1.2, 6.64, 16.62], [3.87, 3.51, 16.62], [6.28, 8.58, 16.62], [7.61, 0.0, 17.39], [2.54, 5.08, 17.39], [4.73, 7.61, 17.73], [5.42, 2.54, 17.73], [0.34, 2.54, 17.73], [9.81, 7.61, 17.73], [2.54, 0.0, 18.07], [7.61, 5.08, 18.07], [1.2, 8.58, 18.84], [8.95, 3.51, 18.84], [6.28, 6.64, 18.84], [3.87, 1.57, 18.84], [1.57, 3.96, 18.93], [3.51, 6.19, 18.93], [8.58, 9.04, 18.93], [6.64, 1.11, 18.93], [6.19, 3.87, 19.3], [1.11, 1.2, 19.3], [9.04, 6.28, 19.3], [3.96, 8.95, 19.3], [7.61, 7.61, 20.27], [7.61, 2.54, 20.27], [2.54, 2.54, 20.27], [2.54, 7.61, 20.27], [5.08, 0.34, 20.27], [0.0, 4.73, 20.27], [0.0, 9.81, 20.27], [5.08, 5.42, 20.27], [9.04, 1.2, 21.24], [3.96, 3.87, 21.24], [6.19, 8.95, 21.24], [1.11, 6.28, 21.24], [3.51, 1.11, 21.6], [1.57, 9.04, 21.6], [6.64, 6.19, 21.6], [8.58, 3.96, 21.6], [3.87, 6.64, 21.69], [6.28, 1.57, 21.69], [8.95, 8.58, 21.69], [1.2, 3.51, 21.69], [2.52, 5.07, 22.44], [7.6, 10.14, 22.44], [9.87, 2.5, 22.76], [0.32, 7.59, 22.75], [5.41, 7.63, 22.79], [4.73, 2.55, 22.73], [7.64, 5.13, 23.08], [2.54, 10.13, 23.11], [6.21, 3.68, 23.76], [3.81, 8.54, 24.05], [1.24, 1.5, 23.95], [8.92, 6.68, 24.01], [6.66, 9.05, 24.11], [8.6, 1.08, 23.96], [3.47, 3.9, 23.96], [1.52, 6.19, 24.0], [1.05, 8.89, 24.35], [6.19, 6.35, 24.38], [4.11, 1.11, 24.34], [9.06, 3.87, 24.31], [2.77, 2.37, 25.35], [2.35, 7.61, 25.4], [7.64, 7.54, 25.49], [7.55, 2.58, 25.05], [10.09, 5.42, 25.29], [5.03, 9.64, 25.4], [4.91, 4.92, 25.15], [10.13, 0.23, 25.32], [3.76, 6.36, 26.28], [9.05, 8.93, 26.55], [1.34, 3.9, 25.88], [5.52, 0.88, 26.89], [8.25, 5.84, 26.85], [1.6, 0.99, 26.64], [2.88, 8.79, 27.2], [8.85, 1.52, 26.58], [0.89, 6.54, 26.85], [4.17, 3.64, 26.71], [6.18, 8.33, 26.84], [7.48, 0.01, 27.4], [2.51, 5.03, 27.35], [6.38, 3.24, 27.34], [0.27, 2.7, 27.21], [3.21, 1.82, 28.51], [8.53, 7.22, 39.54], [9.54, 9.24, 38.23], [8.52, 7.21, 36.59], [9.54, 9.24, 35.08], [8.52, 7.21, 33.48], [9.53, 9.26, 31.96], [8.52, 7.24, 30.3], [9.69, 9.14, 28.84], [9.54, 4.17, 39.54], [0.4, 6.2, 38.23], [9.54, 4.17, 36.59], [0.4, 6.2, 35.08], [9.53, 4.17, 33.47], [0.39, 6.2, 31.97], [9.49, 4.25, 30.31], [0.42, 6.39, 28.84], [0.41, 1.13, 39.54], [1.42, 3.15, 38.23], [0.4, 1.12, 36.59], [1.42, 3.15, 35.08], [0.39, 1.12, 33.49], [1.42, 3.16, 32.04], [0.34, 1.04, 30.38], [1.62, 3.14, 29.39], [5.48, 6.2, 39.54], [6.49, 8.23, 38.23], [5.48, 6.2, 36.59], [6.49, 8.23, 35.08], [5.48, 6.2, 33.49], [6.5, 8.23, 31.98], [5.48, 6.15, 30.37], [6.27, 8.02, 28.87], [6.5, 3.16, 39.54], [7.51, 5.18, 38.23], [6.49, 3.15, 36.59], [7.51, 5.18, 35.08], [6.5, 3.15, 33.49], [7.51, 5.18, 31.93], [6.51, 3.15, 30.37], [7.69, 5.48, 28.64], [7.51, 0.11, 39.54], [8.52, 2.14, 38.23], [7.51, 0.11, 36.59], [8.52, 2.14, 35.08], [7.52, 0.1, 33.47], [8.52, 2.15, 32.0], [7.46, 0.04, 30.29], [8.52, 2.11, 29.05], [2.44, 5.19, 39.54], [3.45, 7.21, 38.23], [2.43, 5.18, 36.59], [3.45, 7.21, 35.08], [2.43, 5.19, 33.47], [3.45, 7.21, 31.94], [2.42, 5.36, 30.34], [3.47, 7.6, 28.7], [3.45, 2.14, 39.54], [4.46, 4.17, 38.23], [3.45, 2.14, 36.59], [4.46, 4.17, 35.08], [3.45, 2.14, 33.55], [4.46, 4.16, 32.03], [3.56, 2.03, 30.55], [4.51, 4.21, 29.1], [4.47, 9.25, 39.54], [5.48, 1.12, 38.23], [4.46, 9.24, 36.59], [5.48, 1.12, 35.08], [4.46, 9.23, 33.49], [5.51, 1.12, 32.02], [4.45, 9.21, 30.36], [5.31, 1.07, 28.95], [1.42, 8.23, 39.54], [2.43, 0.11, 38.23], [1.42, 8.23, 36.59], [2.43, 0.11, 35.08], [1.41, 8.23, 33.47], [2.43, 0.09, 31.97], [1.41, 8.25, 30.29], [2.34, 0.06, 28.48]], "relaxed_positions_A": [[9.06, 6.18, 6.54], [4.91, 7.55, 8.07], [9.81, 7.58, 7.75], [2.46, 0.05, 8.28], [8.01, 5.12, 7.96], [1.59, 8.31, 8.2], [9.25, 3.57, 8.76], [6.76, 7.0, 8.3], [3.76, 1.6, 8.65], [3.71, 6.11, 8.85], [8.89, 9.05, 8.84], [6.85, 0.97, 8.84], [6.5, 4.15, 9.03], [1.1, 1.17, 9.29], [9.12, 6.37, 9.42], [4.01, 9.01, 9.15], [7.69, 7.78, 10.15], [7.72, 2.53, 9.87], [2.57, 2.4, 10.21], [2.56, 7.49, 10.1], [5.23, 0.53, 9.98], [10.04, 4.73, 10.29], [10.08, 9.92, 10.27], [5.19, 5.23, 10.18], [9.01, 1.28, 11.16], [3.97, 3.8, 11.09], [6.16, 8.99, 11.06], [1.17, 6.22, 11.11], [3.58, 1.02, 11.46], [1.59, 8.98, 11.35], [6.66, 6.25, 11.4], [8.54, 3.94, 11.53], [3.91, 6.59, 11.55], [6.3, 1.67, 11.53], [8.94, 8.68, 11.68], [1.24, 3.5, 11.46], [2.58, 5.07, 12.34], [7.54, 0.09, 12.33], [9.78, 2.54, 12.68], [0.34, 7.61, 12.67], [5.43, 7.64, 12.63], [4.77, 2.49, 12.68], [7.59, 5.09, 13.0], [2.55, 10.12, 12.99], [6.28, 3.51, 13.76], [3.87, 8.58, 13.76], [1.2, 1.57, 13.76], [8.95, 6.64, 13.76], [6.64, 9.04, 13.85], [8.58, 1.11, 13.85], [3.51, 3.96, 13.85], [1.57, 6.19, 13.85], [1.11, 8.95, 14.22], [6.19, 6.28, 14.22], [3.96, 1.2, 14.22], [9.04, 3.87, 14.22], [2.54, 2.54, 15.19], [2.54, 7.61, 15.19], [7.61, 7.61, 15.19], [7.61, 2.54, 15.19], [0.0, 5.42, 15.19], [5.08, 9.81, 15.19], [5.08, 4.73, 15.19], [0.0, 0.34, 15.19], [3.96, 6.28, 16.16], [9.04, 8.95, 16.16], [1.11, 3.87, 16.16], [6.19, 1.2, 16.16], [8.58, 6.19, 16.53], [6.64, 3.96, 16.53], [1.57, 1.11, 16.53], [3.51, 9.04, 16.53], [8.95, 1.57, 16.62], [1.2, 6.64, 16.62], [3.87, 3.51, 16.62], [6.28, 8.58, 16.62], [7.61, 0.0, 17.39], [2.54, 5.08, 17.39], [4.73, 7.61, 17.73], [5.42, 2.54, 17.73], [0.34, 2.54, 17.73], [9.81, 7.61, 17.73], [2.54, 0.0, 18.07], [7.61, 5.08, 18.07], [1.2, 8.58, 18.84], [8.95, 3.51, 18.84], [6.28, 6.64, 18.84], [3.87, 1.57, 18.84], [1.57, 3.96, 18.93], [3.51, 6.19, 18.93], [8.58, 9.04, 18.93], [6.64, 1.11, 18.93], [6.19, 3.87, 19.3], [1.11, 1.2, 19.3], [9.04, 6.28, 19.3], [3.96, 8.95, 19.3], [7.61, 7.61, 20.27], [7.61, 2.54, 20.27], [2.54, 2.54, 20.27], [2.54, 7.61, 20.27], [5.08, 0.34, 20.27], [0.0, 4.73, 20.27], [0.0, 9.81, 20.27], [5.08, 5.42, 20.27], [9.04, 1.2, 21.24], [3.96, 3.87, 21.24], [6.19, 8.95, 21.24], [1.11, 6.28, 21.24], [3.51, 1.11, 21.6], [1.57, 9.04, 21.6], [6.64, 6.19, 21.6], [8.58, 3.96, 21.6], [3.87, 6.64, 21.69], [6.28, 1.57, 21.69], [8.95, 8.58, 21.69], [1.2, 3.51, 21.69], [2.51, 5.07, 22.46], [7.59, 10.12, 22.45], [9.86, 2.51, 22.77], [0.32, 7.59, 22.78], [5.4, 7.64, 22.82], [4.73, 2.54, 22.75], [7.62, 5.12, 23.1], [2.56, 10.11, 23.14], [6.21, 3.64, 23.8], [3.82, 8.52, 24.08], [1.24, 1.5, 23.92], [8.91, 6.67, 23.99], [6.63, 9.05, 24.1], [8.58, 1.09, 23.94], [3.48, 3.91, 23.95], [1.51, 6.18, 24.01], [1.07, 8.89, 24.34], [6.18, 6.33, 24.38], [4.1, 1.1, 24.36], [9.04, 3.88, 24.31], [2.75, 2.38, 25.35], [2.34, 7.59, 25.43], [7.64, 7.56, 25.47], [7.55, 2.56, 25.07], [10.05, 5.42, 25.34], [5.01, 9.63, 25.47], [4.9, 4.92, 25.18], [10.11, 0.23, 25.27], [3.76, 6.34, 26.34], [9.03, 8.96, 26.46], [1.29, 3.87, 25.89], [5.65, 0.9, 26.9], [8.26, 5.86, 26.79], [1.59, 0.92, 26.6], [3.1, 8.85, 27.14], [8.81, 1.55, 26.55], [0.92, 6.56, 26.86], [4.17, 3.59, 26.67], [6.22, 8.34, 26.85], [7.56, -0.03, 27.47], [2.48, 4.99, 27.36], [6.4, 3.29, 27.41], [0.3, 2.6, 27.26], [3.21, 1.78, 28.51], [8.57, 7.25, 39.54], [9.58, 9.27, 38.24], [8.56, 7.24, 36.6], [9.58, 9.27, 35.09], [8.57, 7.25, 33.49], [9.56, 9.28, 31.98], [8.58, 7.29, 30.34], [9.92, 9.31, 28.89], [9.58, 4.2, 39.54], [0.44, 6.23, 38.24], [9.58, 4.2, 36.6], [0.44, 6.23, 35.09], [9.57, 4.2, 33.5], [0.42, 6.24, 31.99], [9.55, 4.29, 30.37], [0.44, 6.4, 28.91], [0.45, 1.16, 39.54], [1.46, 3.18, 38.24], [0.44, 1.15, 36.6], [1.46, 3.18, 35.09], [0.43, 1.15, 33.51], [1.43, 3.21, 32.06], [0.37, 1.11, 30.45], [1.67, 3.18, 29.37], [5.52, 6.23, 39.54], [6.53, 8.26, 38.24], [5.52, 6.23, 36.6], [6.53, 8.26, 35.09], [5.52, 6.24, 33.5], [6.56, 8.26, 31.98], [5.51, 6.15, 30.42], [6.3, 7.94, 28.88], [6.54, 3.19, 39.54], [7.55, 5.21, 38.24], [6.53, 3.18, 36.6], [7.55, 5.21, 35.09], [6.54, 3.18, 33.5], [7.56, 5.2, 31.96], [6.53, 3.18, 30.41], [7.78, 5.57, 28.65], [7.55, 0.14, 39.54], [8.56, 2.17, 38.24], [7.55, 0.14, 36.6], [8.56, 2.17, 35.09], [7.55, 0.14, 33.5], [8.56, 2.18, 32.04], [7.5, 0.11, 30.34], [8.51, 2.18, 29.09], [2.48, 5.22, 39.54], [3.49, 7.24, 38.24], [2.47, 5.21, 36.6], [3.49, 7.24, 35.09], [2.48, 5.22, 33.49], [3.5, 7.25, 31.97], [2.45, 5.39, 30.36], [3.6, 7.64, 28.69], [3.49, 2.17, 39.54], [4.5, 4.2, 38.24], [3.49, 2.17, 36.6], [4.5, 4.2, 35.09], [3.48, 2.16, 33.52], [4.51, 4.18, 32.05], [3.6, 2.08, 30.54], [4.51, 4.22, 29.14], [4.51, 9.28, 39.54], [5.52, 1.15, 38.24], [4.5, 9.27, 36.6], [5.52, 1.15, 35.09], [4.51, 9.27, 33.5], [5.57, 1.13, 32.04], [4.52, 9.24, 30.4], [5.38, 1.07, 28.97], [1.46, 8.26, 39.54], [2.47, 0.14, 38.24], [1.46, 8.26, 36.6], [2.47, 0.14, 35.09], [1.45, 8.27, 33.49], [2.48, 0.13, 31.97], [1.46, 8.28, 30.35], [2.37, 0.0, 28.45]], "largest_force_eV_per_A": 0.06}, "notes_on_the_results": {"warnings": ["Alone, the slab of In₂O₃ has states deep in its gap, as a face that isn't fully reconstructed does. Its bare levels, the dipole and the work may therefore be far from a real surface's, and so may the line-up where the crystals hardly bond.", "The Fermi level has reached r²SCAN's own conduction band, whose carriers hold it back, so the barriers are less sure. The edges are read just behind the relaxed atoms.", "A negative barrier's size isn't reliable, since the edges were corrected after the charge had settled, and the k-mesh misses the band's extremum. It means that there is little or no barrier, and that the other is about the gap.", "The joined cell has rearranged, moving an atom of O in In₂O₃ by 2.8 Å, and another search could end elsewhere.", "The crystals have begun to react or mix, and the values include that. These atoms have lost at least half of their shortest bonds to their own crystal, and are bonded to the other: 1 O of In₂O₃ (from In to Mo).", "Alone, the slab of In₂O₃ has rearranged, moving an atom of O by 2.9 Å. Its bare levels are that slab's, and the work is measured against it.", "The method joins the film to the table's slab again only where under 0.5 J/m² of work is left, so this joined cell is the search's own, and may not be the lowest. A lower one would have a higher work, and could have another line-up and dipole.", "The comparison with measurements had each search's own bare slabs and joined cell, so it doesn't test a work that is found this way."]}, "run_times": ["structure search with the learned potential PET-MAD and D3 (240 atoms): 917 s on 16 vCPUs (AMD EPYC).", "r²SCAN+rVV10 potentials and edges of a bulk crystal in our DFT code (40 atoms): 42 s on 16 vCPUs (Intel Xeon).", "HSE06 band edges of a bulk crystal in our DFT code (40 atoms): 15 s on 60 vCPUs (AMD EPYC).", "r²SCAN+rVV10 relaxation of a slab in our DFT code, 6 runs (80 to 240 atoms): 57 to 3,732 s each on 16 vCPUs (Intel Xeon).", "r²SCAN+rVV10 single point of a slab in our DFT code, 2 runs (240 atoms): 303 to 537 s each on 60 vCPUs (AMD EPYC, Intel Xeon).", "r²SCAN+rVV10 single point of a slab in our DFT code, 3 runs (80 to 160 atoms): 191 to 428 s each on 16 vCPUs (AMD EPYC, Intel Xeon).", "r²SCAN+rVV10 single point of the table's slab in our DFT code (160 atoms): 214 s on 16 vCPUs (AMD EPYC).", "HSE06 band edges of In₂O₃, at listed points and over the zone, in our DFT code (40 atoms): 23 s on 16 vCPUs (Intel Xeon)."]}